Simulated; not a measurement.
{"formula": "SrAgSn", "space_group": "Imm2", "property": "plasma frequency and Fermi velocity", "method": {"name": "r²SCAN", "program": "The DFT code and BoltzTraP2 26.3.1", "known_error": "In our tests on 28 metals, its plasma frequencies missed the measured ones by 13% in the median and were mostly too high, most of all in the magnets Fe and FeSn, at 1.7 and 2.6 times the measured."}, "notes": ["BoltzTraP2 interpolated the bands from 530 irreducible k-points. The sums over the Fermi surface are at 300 K, without spin–orbit coupling. The plasma frequency is Drude's, unscreened. All electrons are taken to have one mean free path λ, which isn't calculated. Correlations that make electrons heavier are left out."], "values": {"plasma_frequency_eV": 2.79, "rms_fermi_velocity_1e5_m_per_s": 4.94, "resistivity_times_mean_free_path_1e-16_ohm_m2": 36.1, "lowest_plasma_frequency_eV": 2.44, "highest_plasma_frequency_eV": 3.26, "resistivity_times_mean_free_path_along_best_axis_1e-16_ohm_m2": 22.3, "resistivity_times_mean_free_path_along_worst_axis_1e-16_ohm_m2": 60.0}, "structure": {"cell": {"a": 4.948, "b": 7.751, "c": 8.528}, "sites": [["Sr", "2a", 0, 0, 0], ["Sr", "2b", 0, 0.5, 0.0639], ["Ag", "4d", 0, 0.2208, 0.3673], ["Sn", "4d", 0, 0.299, 0.6993]], "relaxed_in": "r²SCAN", "starting_structure": "a guess, made by putting other elements into another crystal's structure, and relaxing or resizing it with learned potentials"}, "ground_state": {"method": "r²SCAN", "program": "dft", "energy_above_hull_meV_per_atom": 0, "magnetic_order": "none"}, "notes_on_the_results": {"notes": ["The plasma frequency is 3.26 eV along b, 2.60 along a and 2.44 along c, with a root mean square of 2.79. On their own k-mesh, these sums have 0.33 states per eV and atom at the Fermi level.", "The resistivity times λ is 22.3 × 10⁻¹⁶ Ω m² along b, 46.0 along a and 60.0 along c, with a harmonic mean of 36.1.", "The remaining notes are on the crystal's structure and ground state.", "An estimate puts this formula's other structure higher. It rests on a stored DFT result in the DFT code's r²SCAN+rVV10, shifted by a fit to the scale of the DFT code's r²SCAN. Only the shift depends on a structure that a learned potential relaxed."]}, "run_times": {"this_property": ["r²SCAN single point with band energies (6 atoms, 288 k-points, bands at 89 k-points): 23 s on 4 vCPUs (AMD EPYC).", "r²SCAN single point with band energies, 4 runs (6 atoms, 288 k-points): from 14 s (bands at 206 k-points) to 23 s (bands at 320 k-points) on 16 vCPUs (AMD EPYC), summing to 78 s.", "BoltzTraP2, band interpolation and Boltzmann transport, 3 runs (6 atoms, 4 bands): from 4 s (89 irreducible k-points) to 10 s (530 irreducible k-points) on 4 vCPUs (AMD EPYC), summing to 19 s.", "Together these used 24 vCPU-minutes."]}}